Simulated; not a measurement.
{"property": "nucleation of a metal on a surface: a small cluster, flat against heaped", "metal": "Bi", "atoms": 2, "substrate": "Cu(111)", "series": ["Bi clusters on Cu(111), by the number of atoms", "Clusters of 2 atoms on Cu(111), by the metal", "Clusters of 2 Bi atoms, by the substrate"], "slab": "The slab was cut from the bulk crystal, and its lowest 32 atoms are held. Its cell has 64 atoms.", "method": "Plane-wave PAW DFT, with a dipole correction, a 3×3 k-mesh and 0.15 eV of Gaussian smearing, from which the energies are extrapolated to none. r²SCAN+rVV10 (cutoff 450 eV) chose the structures. RPBE (420 eV) and PBEsol (420 eV) relaxed those again wherever they give a value, with no wider search. Each of these has its own lattice constant. In the DFT code each final energy had a search for lower electronic states with collinear spins, which doesn't try every magnetic order. There is no spin–orbit, zero-point or thermal term, and no vibrations were calculated. The free atom is in each method's lowest state, which needn't be the real atom's.", "search": "The learned potentials PET-MAD-S v1.6.0 and PET-OMat-S v1.0.0 (with D3) relaxed 200 random, grown and altered starts, and any that split or came within 4.3 Å of its periodic image was dropped. r²SCAN+rVV10 at 450 eV on a 2×2 k-mesh shifted off Γ began to relax 8 of their low structures, and went on with 5, of which 2 had the full settings. A potential also chose some of the relaxations' steps, but every structure here ends on DFT's own forces (at most 0.06 eV/Å, or 0.08 in the other relaxed methods).", "definitions": "A cluster is heaped if an atom sits on top of others, or stands over 1.2 Å above one and clearly further from the slab, so an upright one counts. Any other is called flat, and can be tilted, puckered or even three-dimensional. Either may be a saddle. One under which a bond of the slab has parted counts apart, as reacted. Reactions, alloying and defects weren't searched for. But for their difference, the energies are of the lower of flat and heaped, and a positive binding is a gain.", "known_errors": "This method missed our own marks against measurements. In r²SCAN+rVV10, dimers' binding on metals had a median error of 47% (0.09 eV; always guessing the measured median gives 34%), too strong in 6 of 14, with the right sign in 10 of 11 changes over 0.1 eV. Lone atoms' binding, nearly all on metals, had a median error of 26% (0.53 eV; always guessing the measured median gives 15%), too strong in 21 of 26, with the right sign in 48 of 62 changes over 0.1 eV. Whether the flat cluster of six is the lower gave the observed wetting in 50 of 59 pairs, and wrongly said 'wets' in 9 and 'does not wet' in 0, while guessing that metals alone are wetted gets 50. No nitride, silica or passivated face was among these. A search of twice the effort from another seed, on 25 random pairs of this sort, ended over 0.1 eV lower for 8 of 129 structures and as much higher for 1 (by at most 1.2 eV, or 11% of that one's binding against free atoms). It found 6 forms that the first hadn't, and missed 3. With a denser mesh (and a metal one layer thicker) or a wider sheet, the binding per atom of 12 clusters of four against free atoms moved by at most 0.09 eV (2%). Heaped less flat moved by at most 0.11 eV (10% of its mean size), but for one case whose new search missed the lowest heap, by 2.0 eV.", "energies_eV": {"binding per atom, against lone adatoms": {"r²SCAN+rVV10": 0.15, "RPBE": 0.13, "PBEsol": 0.17}, "binding of the last atom, against a lone adatom": {"r²SCAN+rVV10": 0.3, "RPBE": 0.26, "PBEsol": 0.35}, "binding per atom, against free atoms": {"r²SCAN+rVV10": 3.14, "RPBE": 2.5, "PBEsol": 3.44}}, "agreement_on_the_sign": {"binding per atom, against lone adatoms": "all 3 methods agree"}, "forms_not_found": {"heaped": "Of the heaped structures that r²SCAN+rVV10 followed, 1 became flat."}, "structures_in_r²SCAN+rVV10": {"surface_cell_ang": [[10.07, 0.0], [5.04, 8.72]], "flat": {"shape": "a line", "raised_atoms": 0, "distances_between_neighbours_ang": [3.11], "each_atom's_nearest_in_the_slab_ang": ["Cu 2.63, Cu 2.64, Cu 2.73", "Cu 2.64, Cu 2.65, Cu 2.70"], "heights_over_the_clean_slab's_highest_atom_but_H_ang": [2.2, 2.2], "largest_move_of_a_slab_atom_but_H_ang": 0.06, "bader_charge_e": 0.25, "atoms'_Hirshfeld_moments_muB": [0.0, 0.0], "moment_of_the_cell_muB": 0.0, "work_function_eV": 4.4, "binding_within_the_cluster_lifted_off_and_frozen_eV": 1.7, "binding_of_that_frozen_cluster_to_the_slab_eV": 4.57, "distance_to_its_periodic_image_ang": 7.5, "atoms_from_its_middle_ang": ["Bi 0.00 1.56 0.00", "Bi 0.00 -1.56 0.00"], "nearest_slab_atoms_ang": ["Cu -1.29 2.18 -2.21", "Cu -1.29 -2.24 -2.20", "Cu 1.32 2.17 -2.20", "Cu 1.32 -2.24 -2.20", "Cu 0.02 -0.02 -2.23"]}}, "lone_adatom": {"binding_against_the_free_atom_eV": {"r²SCAN+rVV10": 2.99, "RPBE": 2.37, "PBEsol": 3.26}, "in_r²SCAN+rVV10": {"each_atom's_nearest_in_the_slab_ang": ["Cu 2.60, Cu 2.60, Cu 2.60"], "heights_over_the_clean_slab's_highest_atom_but_H_ang": [2.1], "largest_move_of_a_slab_atom_but_H_ang": 0.08, "bader_charge_e": 0.14, "atoms'_Hirshfeld_moments_muB": [0.0], "moment_of_the_cell_muB": 0.0, "work_function_eV": 4.64}}, "free_atom's_unpaired_electrons": {"r²SCAN+rVV10": 3.0, "RPBE": 3.0, "PBEsol": 3.0}, "clean_slab_in_r²SCAN+rVV10": {"work_function_eV": 4.93}, "run_times": ["search for a cluster's structures on the learned potential PET-MAD-S v1.6.0, 2 runs (65 to 66 atoms): 110 to 204 s each on 8 vCPUs (Intel Xeon).", "search for a cluster's structures on the learned potential PET-OMat-S v1.0.0, 2 runs (65 to 66 atoms): 59 to 104 s each on 8 vCPUs (Intel Xeon).", "r²SCAN+rVV10 points of a first look at a cluster (first steps chosen on PET-MAD-S v1.6.0, corrected to them), in the DFT code, 7 runs (65 to 66 atoms): 71 to 143 s each on 8 vCPUs (AMD EPYC, AMD EPYC 9755, Intel Xeon).", "r²SCAN+rVV10 points of a first look at a cluster (first steps chosen on PET-OMat-S v1.0.0, corrected to them), in the DFT code, 3 runs (66 atoms): 158 to 206 s each on 8 vCPUs (AMD EPYC, Intel Xeon).", "r²SCAN+rVV10 points that relax a cluster, with the search for lower states (first steps chosen on PET-MAD-S v1.6.0, corrected to them), in the DFT code, 4 runs (65 to 66 atoms): 388 to 586 s each on 16 vCPUs (AMD EPYC).", "RPBE points that relax a cluster, with the search for lower states (first steps chosen on PET-MAD-S v1.6.0, corrected to them), in the DFT code, 2 runs (65 to 66 atoms): 314 to 378 s each on 16 vCPUs (AMD EPYC 9755, Intel Xeon).", "PBEsol points that relax a cluster, with the search for lower states (first steps chosen on PET-MAD-S v1.6.0, corrected to them), in the DFT code, 2 runs (65 to 66 atoms): 500 to 550 s each on 16 vCPUs (AMD EPYC 9755, Intel Xeon).", "r²SCAN+rVV10 single points of a cluster lifted off its slab, with the search for lower states, in the DFT code (2 atoms): 52 s on 8 vCPUs (AMD EPYC 9755).", "r²SCAN+rVV10 relaxation of a bulk metal in the DFT code (1 atoms): 8 s on 8 vCPUs (AMD EPYC).", "r²SCAN+rVV10 relaxation of a clean slab (64 atoms): 299 s on 16 vCPUs (AMD EPYC).", "test of whether clusters break a slab's bonds, on the learned potential PET-MAD-S v1.6.0 (68 atoms): 80 s on 4 vCPUs (Intel Xeon).", "test of whether clusters break a slab's bonds, on the learned potential PET-OMat-S v1.0.0 (68 atoms): 56 s on 4 vCPUs (Intel Xeon).", "RPBE relaxation of a bulk metal in the DFT code (1 atoms): 6 s on 8 vCPUs (AMD EPYC).", "RPBE relaxation of a clean slab, 2 runs (64 atoms): 15 to 170 s each on 16 vCPUs (AMD EPYC).", "PBEsol relaxation of a bulk metal in the DFT code (1 atoms): 7 s on 8 vCPUs (AMD EPYC).", "PBEsol relaxation of a clean slab, 2 runs (64 atoms): 14 to 159 s each on 16 vCPUs (AMD EPYC).", "r²SCAN+rVV10 single point of a clean slab, with the search for lower states, in the DFT code (64 atoms): 285 s on 16 vCPUs (AMD EPYC).", "r²SCAN+rVV10 states of a free atom in the DFT code (1 atoms): 44 s on 8 vCPUs (AMD EPYC).", "RPBE single point of a clean slab, with the search for lower states, in the DFT code (64 atoms): 152 s on 16 vCPUs (AMD EPYC).", "RPBE states of a free atom in the DFT code (1 atoms): 14 s on 8 vCPUs (AMD EPYC).", "PBEsol single point of a clean slab, with the search for lower states, in the DFT code (64 atoms): 147 s on 16 vCPUs (AMD EPYC).", "PBEsol states of a free atom in the DFT code (1 atoms): 13 s on 8 vCPUs (AMD EPYC)."]}